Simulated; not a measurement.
{"series": "Selective deposition: each precursor on a layer of pyridine on bare Ru(0001)", "what_changes": "the precursor", "about": "These values are gathered from the members' own records, and the series may have further members that aren't given here. A pair of members is compared in the methods that have both. The methods disagree on it if two put it in opposite orders, each by more than any stated margin, and it's otherwise too close to tell if one is within that margin. Signs are counted likewise. A percentage is null where the mean size is within the margin. Agreement between methods doesn't show that they're right.", "quantities": [{"quantity": "the whole precursor's adsorption energy on the full layer, in eV", "methods_and_checks": ["Plane-wave PAW DFT on slabs in the DFT code. Learned potentials proposed the structures, r²SCAN+rVV10 converged them, and any other method is a single point on those. Energies have no zero-point terms. Each member has the fastest of its searched reactions, by transition-state theory at 250 °C and 10 Pa, so the sort can change along the series. A product can fall back until its by-product leaves, or until a further step uses it up, which is assumed to take a second. An H atom that splits off an arriving molecule on a metal is assumed not to return. The layer is one packing in a small periodic cell, on an ideal slab, and a missing molecule repeats in every cell. A real layer has a range of gaps, and boundaries and dirt, and can spread aside to make room. A co-reactant can also change it, as by hydrolysing a silane's remaining ligands. So these numbers don't say whether a real film grows. No barrier in a layer has been checked against a measurement. Forty cases on layers were searched again, from another seed and with twice the effort. In r²SCAN+rVV10, 76 bound states moved by 0.06 eV on average (5% of the binding), and three were lower by 0.2 to 0.9 eV. 126 reactions' tops moved by 0.15 eV (13% of their mean distance from the gas's level): 12 were lower by 0.2 to 1.3 eV, and 14 higher by 0.2 to 1.0. So the fastest rate at 250 °C moved over a hundredfold on 17 of 75 faces. Both searches share their potentials and their rules for sites, and can miss the same path. These are calculated steps on ideal slabs, and no forecast of whether or where a film grows, even where the methods agree. A rule that we built on such steps called 22 of 50 published cases of selective deposition rightly (44%), where always saying “no selectivity” gets 25."], "members": [{"member": "Hf(MeCp)₂Me(OMe) [methoxo(methyl)bis(methylcyclopentadienyl)hafnium]", "r²SCAN+rVV10": -0.67, "rev-vdW-DF2": -0.56, "optB88-vdW": -0.84}, {"member": "Hf(NEtMe)₄ [tetrakis(ethylmethylamido)hafnium]", "r²SCAN+rVV10": -0.76, "rev-vdW-DF2": -0.64, "optB88-vdW": -0.95}, {"member": "Hf(NMe₂)₄ [tetrakis(dimethylamido)hafnium]", "r²SCAN+rVV10": -0.69, "rev-vdW-DF2": -0.57, "optB88-vdW": -0.84}, {"member": "Hf(OtBu)₄ [tetrakis(tert-butoxo)hafnium]", "r²SCAN+rVV10": -0.85, "rev-vdW-DF2": -0.71, "optB88-vdW": -1.12}, {"member": "HfCl₄ [hafnium tetrachloride]", "r²SCAN+rVV10": -0.36, "rev-vdW-DF2": -0.33, "optB88-vdW": -0.48}, {"member": "HfCp(NMe₂)₃ [(cyclopentadienyl)tris(dimethylamido)hafnium]", "r²SCAN+rVV10": -0.61, "rev-vdW-DF2": -0.52, "optB88-vdW": -0.76}, {"member": "HfI₄ [hafnium tetraiodide]", "r²SCAN+rVV10": -0.51, "rev-vdW-DF2": -0.47, "optB88-vdW": -0.66}, {"member": "MoCl₅ [molybdenum pentachloride]", "note": "It's held by a transfer of charge, with no bond, and so this depends on its coverage.", "r²SCAN+rVV10": -2.28, "rev-vdW-DF2": -1.83, "optB88-vdW": -2.08}, {"member": "Ru(EtCp)(dmpd) [(2,4-dimethylpentadienyl)(ethylcyclopentadienyl)ruthenium]", "r²SCAN+rVV10": -0.6, "rev-vdW-DF2": -0.5, "optB88-vdW": -0.72}, {"member": "Ru(EtCp)₂ [bis(ethylcyclopentadienyl)ruthenium]", "r²SCAN+rVV10": -0.63, "rev-vdW-DF2": -0.54, "optB88-vdW": -0.78}, {"member": "Ru(tmm)(CO)₃ [tricarbonyl(trimethylenemethane)ruthenium]", "r²SCAN+rVV10": -0.44, "rev-vdW-DF2": -0.37, "optB88-vdW": -0.56}]}, {"quantity": "the energy of the fastest reaction's top on the full layer, from the reactants, in eV", "methods_and_checks": ["Plane-wave PAW DFT on slabs in the DFT code. Learned potentials proposed the structures, r²SCAN+rVV10 converged them, and any other method is a single point on those. Energies have no zero-point terms. Each member has the fastest of its searched reactions, by transition-state theory at 250 °C and 10 Pa, so the sort can change along the series. A product can fall back until its by-product leaves, or until a further step uses it up, which is assumed to take a second. An H atom that splits off an arriving molecule on a metal is assumed not to return. The layer is one packing in a small periodic cell, on an ideal slab, and a missing molecule repeats in every cell. A real layer has a range of gaps, and boundaries and dirt, and can spread aside to make room. A co-reactant can also change it, as by hydrolysing a silane's remaining ligands. So these numbers don't say whether a real film grows. No barrier in a layer has been checked against a measurement. Forty cases on layers were searched again, from another seed and with twice the effort. In r²SCAN+rVV10, 76 bound states moved by 0.06 eV on average (5% of the binding), and three were lower by 0.2 to 0.9 eV. 126 reactions' tops moved by 0.15 eV (13% of their mean distance from the gas's level): 12 were lower by 0.2 to 1.3 eV, and 14 higher by 0.2 to 1.0. So the fastest rate at 250 °C moved over a hundredfold on 17 of 75 faces. Both searches share their potentials and their rules for sites, and can miss the same path. These are calculated steps on ideal slabs, and no forecast of whether or where a film grows, even where the methods agree. A rule that we built on such steps called 22 of 50 published cases of selective deposition rightly (44%), where always saying “no selectivity” gets 25."], "members": [{"member": "Hf(MeCp)₂Me(OMe) [methoxo(methyl)bis(methylcyclopentadienyl)hafnium]", "note": "Hf(MeCp)₂Me(OMe) → C₁₄H₁₉HfO* + H*, by C–H scission. Its top is a constrained structure, and no saddle.", "r²SCAN+rVV10": 3.73, "rev-vdW-DF2": 3.95, "optB88-vdW": 3.7}, {"member": "Hf(NEtMe)₄ [tetrakis(ethylmethylamido)hafnium]", "note": "Hf(NEtMe)₄ → C₁₂H₃₁HfN₄* + H*, by C–H scission. Its top is a constrained structure, and no saddle.", "r²SCAN+rVV10": 2.91, "rev-vdW-DF2": 3.12, "optB88-vdW": 2.88}, {"member": "Hf(NMe₂)₄ [tetrakis(dimethylamido)hafnium]", "note": "Hf(NMe₂)₄ → C₈H₂₃HfN₄* + H*, by C–H scission. Its top is a constrained structure, and no saddle.", "r²SCAN+rVV10": 2.69, "rev-vdW-DF2": 2.86, "optB88-vdW": 2.61}, {"member": "Hf(OtBu)₄ [tetrakis(tert-butoxo)hafnium]", "note": "Hf(OtBu)₄ → C₁₆H₃₅HfO₄* + H*, by C–H scission. Its top is a constrained structure, and no saddle. Somewhere on its path inhibitors have moved across the face, with no barrier calculated for that.", "r²SCAN+rVV10": 3.31, "rev-vdW-DF2": 3.55, "optB88-vdW": 3.19}, {"member": "HfCl₄ [hafnium tetrachloride]", "note": "HfCl₄ → HfCl₃* + Cl*.", "r²SCAN+rVV10": 1.33, "rev-vdW-DF2": 1.54, "optB88-vdW": 1.48}, {"member": "HfCp(NMe₂)₃ [(cyclopentadienyl)tris(dimethylamido)hafnium]", "note": "HfCp(NMe₂)₃ → C₁₁H₂₂HfN₃* + H*, by C–H scission. Its top is a constrained structure, and no saddle.", "r²SCAN+rVV10": 3.85, "rev-vdW-DF2": 4.09, "optB88-vdW": 3.92}, {"member": "HfI₄ [hafnium tetraiodide]", "note": "HfI₄ → HfI₃* + I*. It rises to its products. Somewhere on its path inhibitors have moved across the face, with no barrier calculated for that."}, {"member": "MoCl₅ [molybdenum pentachloride]", "note": "MoCl₅ → MoCl₄* + Cl*. Its product has a MoCl₄ with no bond to the face or the layer. Whether that would stay wasn't calculated. Somewhere on its path inhibitors have moved across the face, with no barrier calculated for that.", "r²SCAN+rVV10": -0.43, "rev-vdW-DF2": 0.18, "optB88-vdW": -0.02}, {"member": "Ru(EtCp)(dmpd) [(2,4-dimethylpentadienyl)(ethylcyclopentadienyl)ruthenium]", "note": "Ru(EtCp)(dmpd) → C₁₄H₁₉Ru* + H*, by C–H scission. Its top is a constrained structure, and no saddle. Somewhere on its path inhibitors have moved across the face, with no barrier calculated for that.", "r²SCAN+rVV10": 3.89, "rev-vdW-DF2": 4.03, "optB88-vdW": 3.82}, {"member": "Ru(EtCp)₂ [bis(ethylcyclopentadienyl)ruthenium]", "note": "Ru(EtCp)₂ → C₁₄H₁₇Ru* + H*, by C–H scission. Its top is a constrained structure, and no saddle.", "r²SCAN+rVV10": 2.72, "rev-vdW-DF2": 2.93, "optB88-vdW": 2.81}, {"member": "Ru(tmm)(CO)₃ [tricarbonyl(trimethylenemethane)ruthenium]", "note": "Ru(tmm)(CO)₃ → C₇H₅O₃Ru* + H*, by C–H scission. Its top is a constrained structure, and no saddle.", "r²SCAN+rVV10": 4.12, "rev-vdW-DF2": 4.24, "optB88-vdW": 4.11}]}, {"quantity": "the whole precursor's adsorption energy on the layer with one molecule missing, in eV", "methods_and_checks": ["Plane-wave PAW DFT on slabs in the DFT code. Learned potentials proposed the structures, r²SCAN+rVV10 converged them, and any other method is a single point on those. Energies have no zero-point terms. Each member has the fastest of its searched reactions, by transition-state theory at 250 °C and 10 Pa, so the sort can change along the series. A product can fall back until its by-product leaves, or until a further step uses it up, which is assumed to take a second. An H atom that splits off an arriving molecule on a metal is assumed not to return. The layer is one packing in a small periodic cell, on an ideal slab, and a missing molecule repeats in every cell. A real layer has a range of gaps, and boundaries and dirt, and can spread aside to make room. A co-reactant can also change it, as by hydrolysing a silane's remaining ligands. So these numbers don't say whether a real film grows. No barrier in a layer has been checked against a measurement. Forty cases on layers were searched again, from another seed and with twice the effort. In r²SCAN+rVV10, 76 bound states moved by 0.06 eV on average (5% of the binding), and three were lower by 0.2 to 0.9 eV. 126 reactions' tops moved by 0.15 eV (13% of their mean distance from the gas's level): 12 were lower by 0.2 to 1.3 eV, and 14 higher by 0.2 to 1.0. So the fastest rate at 250 °C moved over a hundredfold on 17 of 75 faces. Both searches share their potentials and their rules for sites, and can miss the same path. These are calculated steps on ideal slabs, and no forecast of whether or where a film grows, even where the methods agree. A rule that we built on such steps called 22 of 50 published cases of selective deposition rightly (44%), where always saying “no selectivity” gets 25."], "members": [{"member": "Hf(MeCp)₂Me(OMe) [methoxo(methyl)bis(methylcyclopentadienyl)hafnium]", "r²SCAN+rVV10": -0.74, "rev-vdW-DF2": -0.61, "optB88-vdW": -0.86}, {"member": "Hf(NEtMe)₄ [tetrakis(ethylmethylamido)hafnium]", "r²SCAN+rVV10": -0.66, "rev-vdW-DF2": -0.53, "optB88-vdW": -0.82}, {"member": "Hf(NMe₂)₄ [tetrakis(dimethylamido)hafnium]", "r²SCAN+rVV10": -0.72, "rev-vdW-DF2": -0.58, "optB88-vdW": -0.85}, {"member": "Hf(OtBu)₄ [tetrakis(tert-butoxo)hafnium]", "r²SCAN+rVV10": -0.91, "rev-vdW-DF2": -0.75, "optB88-vdW": -1.19}, {"member": "HfCl₄ [hafnium tetrachloride]", "r²SCAN+rVV10": -0.33, "rev-vdW-DF2": -0.28, "optB88-vdW": -0.43}, {"member": "HfCp(NMe₂)₃ [(cyclopentadienyl)tris(dimethylamido)hafnium]", "r²SCAN+rVV10": -0.71, "rev-vdW-DF2": -0.59, "optB88-vdW": -0.85}, {"member": "HfI₄ [hafnium tetraiodide]", "r²SCAN+rVV10": -0.51, "rev-vdW-DF2": -0.44, "optB88-vdW": -0.63}, {"member": "MoCl₅ [molybdenum pentachloride]", "note": "It binds more strongly beyond a barrier to its entry. It's held by a transfer of charge, with no bond, and so this depends on its coverage.", "r²SCAN+rVV10": -2.16, "rev-vdW-DF2": -1.7, "optB88-vdW": -1.92}, {"member": "Ru(EtCp)(dmpd) [(2,4-dimethylpentadienyl)(ethylcyclopentadienyl)ruthenium]", "r²SCAN+rVV10": -0.58, "rev-vdW-DF2": -0.49, "optB88-vdW": -0.7}, {"member": "Ru(EtCp)₂ [bis(ethylcyclopentadienyl)ruthenium]", "r²SCAN+rVV10": -0.69, "rev-vdW-DF2": -0.58, "optB88-vdW": -0.81}, {"member": "Ru(tmm)(CO)₃ [tricarbonyl(trimethylenemethane)ruthenium]", "r²SCAN+rVV10": -0.4, "rev-vdW-DF2": -0.25, "optB88-vdW": -0.47}]}, {"quantity": "the energy of the fastest reaction's top on the layer with one molecule missing, from the reactants, in eV", "methods_and_checks": ["Plane-wave PAW DFT on slabs in the DFT code. Learned potentials proposed the structures, r²SCAN+rVV10 converged them, and any other method is a single point on those. Energies have no zero-point terms. Each member has the fastest of its searched reactions, by transition-state theory at 250 °C and 10 Pa, so the sort can change along the series. A product can fall back until its by-product leaves, or until a further step uses it up, which is assumed to take a second. An H atom that splits off an arriving molecule on a metal is assumed not to return. The layer is one packing in a small periodic cell, on an ideal slab, and a missing molecule repeats in every cell. A real layer has a range of gaps, and boundaries and dirt, and can spread aside to make room. A co-reactant can also change it, as by hydrolysing a silane's remaining ligands. So these numbers don't say whether a real film grows. No barrier in a layer has been checked against a measurement. Forty cases on layers were searched again, from another seed and with twice the effort. In r²SCAN+rVV10, 76 bound states moved by 0.06 eV on average (5% of the binding), and three were lower by 0.2 to 0.9 eV. 126 reactions' tops moved by 0.15 eV (13% of their mean distance from the gas's level): 12 were lower by 0.2 to 1.3 eV, and 14 higher by 0.2 to 1.0. So the fastest rate at 250 °C moved over a hundredfold on 17 of 75 faces. Both searches share their potentials and their rules for sites, and can miss the same path. These are calculated steps on ideal slabs, and no forecast of whether or where a film grows, even where the methods agree. A rule that we built on such steps called 22 of 50 published cases of selective deposition rightly (44%), where always saying “no selectivity” gets 25."], "members": [{"member": "Hf(MeCp)₂Me(OMe) [methoxo(methyl)bis(methylcyclopentadienyl)hafnium]", "note": "Hf(MeCp)₂Me(OMe) → C₁₄H₁₉HfO* + H*, by C–H scission, where the product has changes beyond this equation (1 C–C bond formed with an inhibitor's C). The single point of the reaction's top lies 0.09 eV below the run that made its structure, so the two are probably in different electronic states. Somewhere on its path other bonds changed too, or an inhibitor was pushed up.", "r²SCAN+rVV10": 1.4, "rev-vdW-DF2": 1.58, "optB88-vdW": 1.36}, {"member": "Hf(NEtMe)₄ [tetrakis(ethylmethylamido)hafnium]", "note": "Hf(NEtMe)₄ → C₁₂H₃₁HfN₄* + H*, by C–H scission. Somewhere on its path inhibitors have moved across the face, with no barrier calculated for that.", "r²SCAN+rVV10": 0.51, "rev-vdW-DF2": 0.86, "optB88-vdW": 0.67}, {"member": "Hf(NMe₂)₄ [tetrakis(dimethylamido)hafnium]", "note": "Hf(NMe₂)₄ → C₈H₂₃HfN₄* + H*, by C–H scission.", "r²SCAN+rVV10": 0.53, "rev-vdW-DF2": 0.8, "optB88-vdW": 0.59}, {"member": "Hf(OtBu)₄ [tetrakis(tert-butoxo)hafnium]", "note": "Hf(OtBu)₄ → C₁₆H₃₅HfO₄* + H*, by C–H scission. Somewhere on its path inhibitors have moved across the face, with no barrier calculated for that.", "r²SCAN+rVV10": 1.22, "rev-vdW-DF2": 1.58, "optB88-vdW": 1.27}, {"member": "HfCp(NMe₂)₃ [(cyclopentadienyl)tris(dimethylamido)hafnium]", "note": "HfCp(NMe₂)₃ → C₁₁H₂₂HfN₃* + H*, by C–H scission. Its product has a HfC₁₁H₂₂N₃ with no bond to the face or the layer. Whether that would stay wasn't calculated. Somewhere on its path inhibitors have moved across the face, with no barrier calculated for that.", "r²SCAN+rVV10": 1.46, "rev-vdW-DF2": 1.71, "optB88-vdW": 1.46}, {"member": "HfI₄ [hafnium tetraiodide]", "note": "HfI₄ → HfI₃* + I*. Its top is a constrained structure, and no saddle. Somewhere on its path inhibitors have moved across the face, with no barrier calculated for that.", "r²SCAN+rVV10": -0.39, "rev-vdW-DF2": -0.04, "optB88-vdW": -0.1}, {"member": "MoCl₅ [molybdenum pentachloride]", "note": "MoCl₅ → MoCl₅*, between the inhibitors. Its top is a constrained structure, and no saddle. Somewhere on its path inhibitors have moved across the face, with no barrier calculated for that.", "r²SCAN+rVV10": -2.0, "rev-vdW-DF2": -1.41, "optB88-vdW": -1.67}, {"member": "Ru(EtCp)(dmpd) [(2,4-dimethylpentadienyl)(ethylcyclopentadienyl)ruthenium]", "note": "Ru(EtCp)(dmpd) → C₁₄H₁₉Ru* + H*, by C–H scission. Its product has a RuC₁₄H₁₉ with no bond to the face or the layer. Whether that would stay wasn't calculated.", "r²SCAN+rVV10": 1.4, "rev-vdW-DF2": 1.63, "optB88-vdW": 1.43}, {"member": "Ru(EtCp)₂ [bis(ethylcyclopentadienyl)ruthenium]", "note": "Ru(EtCp)₂ → C₁₄H₁₇Ru* + H*, by C–H scission. Somewhere on its path inhibitors have moved across the face, with no barrier calculated for that.", "r²SCAN+rVV10": 0.84, "rev-vdW-DF2": 1.1, "optB88-vdW": 1.04}, {"member": "Ru(tmm)(CO)₃ [tricarbonyl(trimethylenemethane)ruthenium]", "note": "Ru(tmm)(CO)₃ → C₇H₅O₃Ru* + H*, by C–H scission. Its top is a constrained structure, and no saddle. Somewhere on its path inhibitors have moved across the face, with no barrier calculated for that.", "r²SCAN+rVV10": 1.94, "rev-vdW-DF2": 2.29, "optB88-vdW": 2.33}]}]}